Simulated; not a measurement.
{"formula": "Zr5Ti5Sn6", "space_group": "Amm2", "property": "magnetic ground state among collinear orders", "method": {"name": "r²SCAN", "program": "dft", "known_error": "On metals with no moment on V to Ni or in an f shell in our tests, it told rightly whether a magnet has a net moment or is an antiferromagnet in 4 of 7, gave moments to 7 of 18 that have no magnetic order, and made weak magnets' moments several times too large. Its competing phases and elements may have used any of our builds. Put on one zero, their energies agreed within 0.13 meV per atom in nine of ten, but about one magnetic run in fifty ended in another state."}, "notes": ["The values leave out spin–orbit coupling."], "structure": {"cell": {"a": 5.566, "b": 14.182, "c": 8.366}, "sites": [["Zr", "2a", 0, 0, 0], ["Zr", "4d", 0, 0.1183, 0.3661], ["Zr", "4e", 0.5, 0.1198, 0.1298], ["Ti", "2b", 0.5, 0, 0.5048], ["Ti", "8f", 0.2503, 0.168, 0.7511], ["Sn", "2a", 0, 0, 0.6465], ["Sn", "2b", 0.5, 0, 0.8469], ["Sn", "4d", 0, 0.2013, 0.0485], ["Sn", "4e", 0.5, 0.1956, 0.4518]], "relaxed_in": "r²SCAN", "starting_structure": "a guess, made by putting other elements into another crystal's structure, and relaxing or resizing it with learned potentials"}, "values": {"magnetic_order": "none", "kind_of_order_is_decided_in_this_method": true, "net_moment_μB_per_formula_unit": 0.0}, "ground_state": {"method": "r²SCAN", "program": "dft", "energy_above_hull_meV_per_atom": 4}, "notes_on_the_results": {"notes": ["No lower state came from starting with parallel or opposed spins."]}}